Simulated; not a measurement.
{"title": "Ordered monolayers of R–Si(OH)₃ (R = 12,12,12-trifluorododecyl) on β-Si₃N₄(0001) with 6.0 OH and 6.0 NH per nm²", "method": "Plane-wave PAW DFT in VASP 6.6.1, at 0 K with no vibrations. rev-vdW-DF2 relaxed the structures, and r²SCAN+rVV10, optB88-vdW and BEEF-vdW are single points on those. The three vdW-DFs use VASP's recommended PAW datasets at 500 eV, and r²SCAN+rVV10 harder ones at 600 eV. The single points have real-space projectors, a dipole correction and on a metal a finer mesh of k-points than the relaxations. Smearing is Gaussian, of 0.15 eV on a metal and otherwise 0.03, and energies are extrapolated to none. At each density, rigid molecules with extended chains were packed from random starts, the learned potential PET-MAD-S with D3 relaxed and varied the best of those, and DFT relaxed the lowest few. The free molecule is the lowest of up to four conformers, with its chain extended.", "known_errors": "This kind of calculation missed our marks against measured monolayers, each of which was compared at its measured density, or else at the one with the lowest energy per molecule. For 33 layers the change of work function was off by 0.5 to 0.6 eV (69 to 87%, by the functional), mostly too negative, which is about as poor as guessing one value. Only 8 of those were measured from a clean face, and there rev-vdW-DF2 was off by 0.4 eV (56%). The tilts of 22 were off by 23° (109%), mostly too large. The thicknesses of 13 were off by 18%, and the densities of 18 by 19%, both mostly too small. The energies are unchecked. A second, harder search of 55 random layers found a packing over 0.1 eV lower for 3 of them, by up to 0.3 eV (16%). It moved their changes of work function, which depend strongly on the packing, by about 0.14 eV (12%) on average, and by up to 1.6 eV. Finer k-points moved 16 layers' energies by at most 0.02 eV (0.3% on average). The layer is a perfect crystal with at most three molecules in its cell, on a flat face. So small a cell can space the heads unevenly, which overstates a layer's crowding. A real layer has disordered chains, domains and pinholes, and may rebuild the face, as thiolates do on Cu, Ag and Au by binding adatoms. The search started from the stated form of the head, with acidic protons free to move, so another form may be lower. No barrier to forming the layer, or to its falling apart, was calculated. The energies leave out the entropy that a gas loses on binding, and any solvent, so they don't by themselves say which density forms. Its silanols aren't condensed with each other, as a real silane layer's partly are.", "face": {"name": "β-Si₃N₄(0001) with 6.0 OH and 6.0 NH per nm²", "made": "The slab was cut from the bulk crystal, with five atomic planes. Its lowest layers are held at the bulk's places, and their cut bonds are capped with H. Its top was annealed with the learned potential PET-MAD-S 1.6, and r²SCAN+rVV10 then chose among several forms. It keeps the lattice constants of r²SCAN+rVV10, and was relaxed again in each layer's own cell.", "caveat": "The crystal's own narrow channels run straight through the slab, to its held back. Its lowest empty level lies at its back.", "known_error": "The values are for the face as it was prepared, unless a doubt says otherwise."}, "molecule": {"formula": "C₁₂H₂₅F₃O₃Si", "smiles": "O[Si](O)(O)CCCCCCCCCCCC(F)(F)F", "R": "12,12,12-trifluorododecyl"}, "equation": "O–H* + R–Si(OH)₃ → O–Si(OH)₂R* + H₂O", "notation": "* marks what is on the face, and a negative energy is downhill from the clean face and the gas. A tilt is from the face's normal, and the thickness runs from the clean face's highest atom to each molecule's highest, both other than H, and is averaged over the cell's molecules. The change of work function is that of the vacuum level over the face, against that under the slab. It leaves out band bending.", "layers": [{"molecules_per_nm²": 4.0, "area_per_molecule_Å²": 25.0, "molecules_in_the_cell": 2, "k_points": "3×3", "energy_per_area_in_rev-vdW-DF2_eV_per_nm²": -4.4, "tilt_of_each_tail_degrees": [2, 1], "thickness_Å": 18.0, "gauche_bonds_within_the_cell's_tails": 0, "each_molecule's_bonds_to_the_face_Å": ["Si–O 1.64", "Si–O 1.66"], "packings_relaxed_with_the_potential": 80, "DFT's_other_packings_above_it_eV_per_molecule": [0.0, 0.06]}, {"molecules_per_nm²": 2.0, "area_per_molecule_Å²": 50.0, "molecules_in_the_cell": 1, "k_points": "3×3", "energy_per_area_in_rev-vdW-DF2_eV_per_nm²": -3.1, "tilt_of_each_tail_degrees": [68], "thickness_Å": 8.4, "gauche_bonds_within_the_cell's_tails": 0, "each_molecule's_bonds_to_the_face_Å": ["Si–O 1.65"], "packings_relaxed_with_the_potential": 80, "DFT's_other_packings_above_it_eV_per_molecule": [0.05, 0.13]}], "between_the_densities": {"molecules_per_nm²_with_the_lowest_energy_per_molecule": {"rev-vdW-DF2": 2.0, "r²SCAN+rVV10": 2.0, "optB88-vdW": 2.0, "BEEF-vdW": 2.0}, "one_density_is_within_0.05_eV_of_the_lowest_in_every_method": true, "note": "An added molecule's energy is a small difference between two layers, which magnifies their errors several times."}, "structure_of_one_layer": {"molecules_per_nm²": 4.0, "cell_Å": [[6.579, 3.798, 0.0], [-6.579, 3.798, 0.0], [0.0, 0.0, 48.0]], "atoms_Å": ["Si 1.52 2.21 2.20 held", "H 1.97 1.46 1.00 held", "Si 3.91 4.01 2.20 held", "H 4.33 4.77 1.00 held", "Si 1.15 5.18 2.20 held", "H 0.28 5.16 1.00 held", "N 2.19 3.80 2.20 held", "N -0.20 2.39 2.20 held", "H -0.66 2.73 1.36 held", "N -1.97 6.22 2.20 held", "H -2.03 5.66 1.36 held", "N -4.41 2.78 2.20 held", "H -3.89 3.00 1.36 held", "Si -1.52 5.39 3.65 held", "Si -3.91 3.59 3.65 held", "Si -1.15 2.42 3.65 held", "N -2.19 3.80 3.65 held", "N 0.20 5.20 3.65 held", "N 1.97 1.37 3.65 held", "N 4.41 4.82 3.65 held", "Si 1.52 2.21 5.11", "Si 3.92 4.01 5.11", "Si 1.15 5.18 5.11", "N 2.20 3.80 5.13", "N -0.21 2.40 5.10", "N -1.96 6.21 5.11", "N -4.41 2.79 5.12", "Si -1.51 5.39 6.59", "Si -3.94 3.59 6.60", "Si -1.15 2.43 6.58", "N -2.21 3.80 6.70", "N 0.21 5.16 6.58", "N 1.98 1.40 6.58", "N 4.40 4.83 6.56", "Si 1.55 2.21 8.05", "Si 3.92 4.05 8.01", "Si 1.13 5.13 8.05", "N 2.23 3.80 8.17", "N -0.14 2.41 7.96", "H -0.57 2.85 8.77", "N -1.96 6.29 7.99", "H -2.21 5.69 8.78", "N -4.51 2.75 7.98", "H -4.01 2.99 8.85", "O 2.00 1.50 9.47", "H -5.16 4.57 9.82", "O 4.47 4.90 9.36", "O 0.24 4.94 9.44", "Si -0.30 5.79 10.74", "O -0.02 7.39 10.43", "O -1.93 5.40 10.83", "C 0.47 5.41 12.38", "C -0.44 5.72 13.59", "C 0.35 5.73 14.90", "C -0.50 5.89 16.15", "C 0.34 5.93 17.43", "C -0.48 6.00 18.72", "C 0.40 6.00 19.97", "C -0.38 6.02 21.28", "C 0.54 5.93 22.50", "C -0.20 5.96 23.84", "C 0.76 5.68 25.00", "C 0.16 5.88 26.37", "F -1.07 5.27 26.49", "F 0.95 5.38 27.36", "F -0.04 7.21 26.65", "H -0.64 7.84 9.80", "H -2.55 6.10 11.14", "H 0.80 4.36 12.44", "H 1.39 6.01 12.45", "H -1.26 4.98 13.64", "H -0.93 6.71 13.47", "H 1.11 6.54 14.85", "H 0.93 4.79 14.97", "H -1.11 6.82 16.08", "H -1.23 5.06 16.21", "H 1.03 6.80 17.38", "H 0.99 5.04 17.46", "H -1.17 5.14 18.75", "H -1.11 6.91 18.71", "H 1.05 5.10 19.95", "H 1.09 6.86 19.94", "H -0.99 6.94 21.34", "H -1.10 5.18 21.30", "H 1.13 4.99 22.43", "H 1.28 6.75 22.47", "H -1.01 5.22 23.85", "H -0.68 6.94 23.98", "H 1.14 4.64 24.96", "H 1.64 6.34 24.96", "Si -2.68 1.46 10.87", "O -3.57 2.85 10.75", "O -3.60 0.14 11.30", "C -1.43 1.76 12.22", "C -2.14 1.93 13.58", "C -1.18 2.05 14.77", "C -1.93 2.13 16.10", "C -1.03 2.18 17.33", "C -1.83 2.21 18.63", "C -0.99 2.22 19.91", "C -1.85 2.21 21.17", "C -1.05 2.23 22.48", "C -1.96 2.17 23.70", "C -1.19 2.22 25.02", "C -2.09 2.08 26.23", "F -2.79 0.90 26.21", "F -1.40 2.12 27.40", "F -3.03 3.08 26.28", "H -3.09 3.71 10.81", "H -4.19 -0.21 10.60", "H -0.70 0.95 12.28", "H -0.86 2.67 11.98", "H -2.81 1.07 13.76", "H -2.80 2.82 13.56", "H -0.53 2.94 14.64", "H -0.51 1.17 14.77", "H -2.59 3.02 16.10", "H -2.61 1.26 16.18", "H -0.36 3.06 17.28", "H -0.36 1.29 17.33", "H -2.51 1.33 18.66", "H -2.50 3.09 18.63", "H -0.31 1.35 19.91", "H -0.33 3.11 19.91", "H -2.53 3.08 21.15", "H -2.50 1.31 21.16", "H -0.35 1.37 22.50", "H -0.43 3.14 22.52", "H -2.57 1.24 23.66", "H -2.68 3.01 23.67", "H -0.45 1.41 25.09", "H -0.66 3.17 25.14"]}, "run_times": ["rev-vdW-DF2 relaxation of a molecule in VASP, with the learned potential PET-MAD-S choosing the steps, 2 runs (44 atoms): 389 to 643 s each on 32 vCPUs (AMD EPYC, Intel Xeon).", "single points of a molecule in VASP, in rev-vdW-DF2, optB88-vdW, BEEF-vdW (44 atoms): 743 s on 32 vCPUs (Intel Xeon).", "single points of a molecule in VASP, in r²SCAN+rVV10 (44 atoms): 457 s on 32 vCPUs (AMD EPYC).", "rev-vdW-DF2 relaxation of a molecule in VASP, with the learned potential PET-MAD-S choosing the steps (3 atoms): 206 s on 8 vCPUs (AMD EPYC).", "single points of a molecule in VASP, in rev-vdW-DF2, optB88-vdW, BEEF-vdW (3 atoms): 410 s on 8 vCPUs (AMD EPYC).", "single points of a molecule in VASP, in r²SCAN+rVV10 (3 atoms): 295 s on 8 vCPUs (AMD EPYC).", "search over packings with the learned potential PET-MAD-S and D3 (132 atoms): 968 s on 32 vCPUs (AMD EPYC).", "rev-vdW-DF2 relaxation in VASP, with the learned potential PET-MAD-S choosing the steps, 6 runs (91 to 132 atoms): 648 to 1,450 s each on 32 vCPUs (AMD EPYC, Intel Xeon).", "rev-vdW-DF2 relaxation in VASP, with the learned potential PET-MAD-S choosing the steps, 3 runs (50 atoms): 592 to 1,041 s each on 16 vCPUs (AMD EPYC).", "single points in VASP, in rev-vdW-DF2, optB88-vdW, BEEF-vdW, 2 runs (91 to 132 atoms): 556 to 813 s each on 32 vCPUs (AMD EPYC).", "single points in VASP, in r²SCAN+rVV10, 3 runs (50 to 132 atoms): 387 to 1,210 s each on 32 vCPUs (AMD EPYC).", "single points in VASP, in rev-vdW-DF2, with spin, 2 runs (91 to 132 atoms): 360 to 890 s each on 32 vCPUs (AMD EPYC).", "single points in VASP, in rev-vdW-DF2, optB88-vdW, BEEF-vdW (50 atoms): 761 s on 16 vCPUs (AMD EPYC).", "search over packings with the learned potential PET-MAD-S and D3 (91 atoms): 587 s on 16 vCPUs (AMD EPYC)."]}